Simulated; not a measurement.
{"property": "how strain changes a point defect's energies", "host": "rutile SnO2", "formula": "SnO2", "defect": "Hg on a site of Sn", "symbol": "Hg_Sn", "method": "Plane-wave PAW DFT, in a supercell of 120 sites with one k-point away from Γ, Gaussian smearing of 0.01 eV and no symmetry, at 0 K and without vibrations, dispersion or spin–orbit coupling. Each charge starts from its own lowest site, structure and spin, which a search of many sites, rebonded shapes and random moves had found in r²SCAN and HSE06, without strain. HSE06 relaxed the atoms to 0.005 eV/Å without strain, and to 0.01 at each strain of the series. DD-r²SCAN and r²SCAN each moved the atoms again, without strain. Each method has its own lattice and elastic constants, and its cutoff's middle is 510 eV in HSE06, 570 eV in DD-r²SCAN and 570 eV in r²SCAN. DD-r²SCAN is a dielectric-dependent global hybrid on r²SCAN, whose 24.3% of exact exchange is the inverse of r²SCAN's optical permittivity. G₀W₀ gives only the slope of the host's gap, on r²SCAN's orbitals and lattice and among 4×4×4 k-points, and warned that its gap or screening isn't converged. Each relaxed cell was searched for lower electronic states, with an open shell's net spin held. A strained one starts from the unstrained structure and magnetic order, so another form may come lower under strain. Dipoles come from the stress less the perfect supercell's, averaged over the defect's own symmetry. Charged formation energies have Kumagai and Oba's correction, with r²SCAN's static permittivity and its slope in the strain. Their dipoles take the band edge's own slope, in place of the program's estimated offset.", "known_error": "Against measurements, and as a share of their mean size, HSE06 missed the volumes of 12 dopants in Si, Ge, GaAs and diamond by 20% on average, the pressure shifts of 16 levels in Si, Ge, GaAs and InP by 19%, and the traceless dipoles of 6 defects in Si and diamond by 26%, with every clear sign right. Most of those levels' shifts are largely the band's own. No other host was checked, and so no oxide or nitride.", "definitions": "Strain and stress are positive in tension. The conventional cell's a lies along x and its b in the plane of x and y, and tensors are listed as xx, yy, zz, yz, xz and xy. The elastic dipole is minus the formation energy's slope in the strain, with the atoms' chemical potentials fixed. The relaxation volume is that energy's slope in the pressure, where 1 Å³ is 6.24 meV/GPa. It's the crystal's change of volume at a fixed number of sites. An atom's listed neighbours are only its nearest, and may leave out bonds that are over about a tenth longer. A charged defect's values depend on where its electrons go, and have the Fermi level tied to the valence band's top unless they name the conduction band. Where a strain splits either edge, dipoles and slopes take its mean, while the series takes the highest valence state and the lowest conduction one. Under biaxial strain the crystal is a film on the named plane with a free face, and under uniaxial stress a bar along the named direction with free sides, both by linear elasticity. The values hold only for the printed form and its copies under the host's symmetry. Any form on an unlike site or along an unlike bond wasn't strained, though it can lie close in energy and have slopes of the other sign.", "notes": ["By the search it can also take the charge -2, at which it wasn't strained.", "All the methods share a supercell and k-point that needn't have the host's symmetry. Where an unpaired electron has nearly equal orbitals to choose from, that can pick one or turn the dipole.", "At a biaxial strain of +2% in HSE06, the charge -1 may have changed its form, as its energy is 80 meV lower than the stresses account for."], "host_crystal": {"space_group": "P4_2/mnm", "a_b_c_Å": {"HSE06": [4.755, 4.755, 3.188], "DD-r²SCAN": [4.721, 4.721, 3.172], "r²SCAN": [4.76, 4.76, 3.201]}, "volume_per_atom_Å3": {"HSE06": 12.01, "DD-r²SCAN": 11.78, "r²SCAN": 12.08}, "bulk_modulus_GPa": {"HSE06": 206, "DD-r²SCAN": 227, "r²SCAN": 203}, "elastic_constants_in_HSE06_GPa": {"C11": 259, "C12": 173, "C13": 155, "C33": 454, "C44": 101, "C66": 206}, "band_gap_eV": {"HSE06": 2.94, "DD-r²SCAN": 4.32, "r²SCAN": 1.78}, "gap_under_pressure_meV_per_GPa": {"HSE06": 55.0, "DD-r²SCAN": 53.7, "r²SCAN": 53.5, "G₀W₀": 69.0}, "dipole_to_add_per_unit_charge_for_the_conduction_band_in_HSE06_eV": [10.5, 10.5, 15.2, 0.0, 0.0, 0.0]}, "states": [{"charge": 1, "net_spin_μB": 1, "structure_in_HSE06": {"point_group_within_0.04_Å": "2/m", "in_words": "One Hg has 4 O at 2.02 Å and 2 O at 2.19 Å, and lies on a site of Sn, which in the perfect crystal has 6 neighbours at a mean 2.06 Å. The largest moments, in μB, are 0.28 on O, 0.28 on O and 0.18 on Hg.", "nearest_atoms_Å": ["Hg 0.00 0.00 0.00", "O -1.42 -1.43 0.00", "O 1.42 1.43 0.00", "O -0.89 0.89 1.58", "O 0.89 -0.89 -1.58", "O 0.97 -0.97 1.71", "O -0.97 0.97 -1.71"]}, "Bader_charges_and_volumes_in_HSE06": "Hg +1.70 e and 13.1 Å³; the perfect host's O -1.32 e and 13.1 Å³; the perfect host's Sn +2.64 e and 9.8 Å³", "elastic_dipole_eV": {"HSE06": [0.1, 0.1, 6.9, -2.3, 2.3, -4.0], "DD-r²SCAN": [-0.2, -0.2, 7.0, -2.3, 2.3, -4.4], "r²SCAN": [0.6, 0.6, 7.9, -2.1, 2.1, -3.3]}, "relaxation_volume_Å3": {"HSE06": 1.0, "DD-r²SCAN": 0.8, "r²SCAN": 1.5}, "relaxation_volume_with_the_Fermi_level_at_the_conduction_band_Å3": {"HSE06": 9.8, "DD-r²SCAN": 9.4, "r²SCAN": 10.1}, "slopes_of_the_formation_energy": {"meV_per_%_of_biaxial_strain": {"(0 0 1)": {"HSE06": 45, "DD-r²SCAN": 53, "r²SCAN": 44}}, "meV_per_%_of_strain_under_uniaxial_stress": {"[1 0 0]": {"HSE06": 9, "DD-r²SCAN": 11, "r²SCAN": 9}}}}, {"charge": 0, "net_spin_μB": 2, "structure_in_HSE06": {"point_group_within_0.04_Å": "mmm", "in_words": "One Hg has 6 O at 2.12 to 2.15 Å, and lies on a site of Sn, which in the perfect crystal has 6 neighbours at a mean 2.06 Å. The largest moments, in μB, are 0.47 on Hg, 0.23 on O, 0.23 on O and 0.23 on O.", "nearest_atoms_Å": ["Hg 0.00 0.00 0.00", "O -1.50 -1.50 0.00", "O 1.50 1.50 0.00", "O -0.95 0.94 -1.68", "O 0.95 -0.94 1.68", "O 0.95 -0.94 -1.68", "O -0.95 0.94 1.68"]}, "Bader_charges_and_volumes_in_HSE06": "Hg +1.55 e and 14.0 Å³", "elastic_dipole_eV": {"HSE06": [5.1, 5.1, 8.7, 0.0, 0.0, -0.5], "DD-r²SCAN": [5.3, 5.3, 8.9, 0.0, 0.0, -0.7], "r²SCAN": [5.5, 5.5, 9.2, 0.0, 0.0, -0.3]}, "relaxation_volume_Å3": {"HSE06": 4.5, "DD-r²SCAN": 4.2, "r²SCAN": 4.9}, "slopes_of_the_formation_energy": {"meV_per_%_of_biaxial_strain": {"(0 0 1)": {"HSE06": -44, "DD-r²SCAN": -44, "r²SCAN": -45}}, "meV_per_%_of_strain_under_uniaxial_stress": {"[1 0 0]": {"HSE06": -9, "DD-r²SCAN": -9, "r²SCAN": -9}}}}, {"charge": -1, "net_spin_μB": 1, "structure_in_HSE06": {"point_group_within_0.04_Å": "2/m", "in_words": "One Hg has 6 O at 2.12 to 2.30 Å, and lies on a site of Sn, which in the perfect crystal has 6 neighbours at a mean 2.06 Å. The largest moments, in μB, are 0.29 on Hg, 0.16 on O, 0.16 on O and 0.14 on O.", "nearest_atoms_Å": ["Hg 0.00 0.00 0.00", "O -1.50 -1.50 0.00", "O 1.50 1.50 0.00", "O -0.94 0.94 1.70", "O 0.94 -0.94 -1.70", "O 1.00 -1.00 1.81", "O -1.00 1.00 -1.81"]}, "Bader_charges_and_volumes_in_HSE06": "Hg +1.42 e and 14.8 Å³", "elastic_dipole_eV": {"HSE06": [8.7, 8.7, 15.1, -2.4, 2.4, -0.1], "DD-r²SCAN": [9.1, 9.1, 15.9, -2.4, 2.4, -0.5], "r²SCAN": [8.6, 8.6, 15.6, -1.7, 1.7, -0.4]}, "relaxation_volume_Å3": {"HSE06": 7.6, "DD-r²SCAN": 7.3, "r²SCAN": 7.8}, "relaxation_volume_with_the_Fermi_level_at_the_conduction_band_Å3": {"HSE06": -1.2, "DD-r²SCAN": -1.3, "r²SCAN": -0.8}, "slopes_of_the_formation_energy": {"meV_per_%_of_biaxial_strain": {"(0 0 1)": {"HSE06": -71, "DD-r²SCAN": -72, "r²SCAN": -64}}, "meV_per_%_of_strain_under_uniaxial_stress": {"[1 0 0]": {"HSE06": -15, "DD-r²SCAN": -14, "r²SCAN": -13}}}}], "levels": [{"transition": "(+1/0)", "notes": ["In r²SCAN it lies outside the gap."], "above_the_valence_band_eV": {"HSE06": 0.58, "DD-r²SCAN": 1.04, "r²SCAN": -0.02}, "growth_of_its_distance_from_the_valence_band_meV_per_GPa": {"HSE06": 22, "DD-r²SCAN": 21, "r²SCAN": 21}, "growth_of_its_distance_from_the_conduction_band_meV_per_GPa": {"HSE06": 33, "DD-r²SCAN": 32, "r²SCAN": 33}}, {"transition": "(0/-1)", "above_the_valence_band_eV": {"HSE06": 1.61, "DD-r²SCAN": 2.19, "r²SCAN": 0.96}, "growth_of_its_distance_from_the_valence_band_meV_per_GPa": {"HSE06": 20, "DD-r²SCAN": 19, "r²SCAN": 18}, "growth_of_its_distance_from_the_conduction_band_meV_per_GPa": {"HSE06": 35, "DD-r²SCAN": 34, "r²SCAN": 35}}], "agreement_of_the_methods": "Each of the defect's volumes and slopes has 3 methods. Of the 15 that aren't close to zero, they agree on every sign, and their range is a median 8% of the largest size. They agree on the order of the charges' volumes.", "series_in_HSE06": {"hydrostatic_pressure": {"volume_change_%": [-1.5, 0.0, 1.5], "pressure_GPa": [3.22, 0.0, -2.96], "band_gap_eV": [3.117, 2.944, 2.778], "charge_+1": {"change_in_formation_energy_meV": [18, 0, -23], "the_same_at_the_conduction_band_meV": [191, 0, -189], "mean_distance_from_Hg_to_its_6_nearest_O_Å": [2.067, 2.078, 2.089]}, "charge_0": {"change_in_formation_energy_meV": [86, 0, -86], "mean_distance_from_Hg_to_its_6_nearest_O_Å": [2.124, 2.137, 2.149]}, "charge_-1": {"change_in_formation_energy_meV": [147, 0, -148], "mean_distance_from_Hg_to_its_6_nearest_O_Å": [2.181, 2.194, 2.206]}, "(+1/0)_above_the_valence_band_eV": [0.65, 0.582, 0.519], "(0/-1)_above_the_valence_band_eV": [1.668, 1.607, 1.545]}, "biaxial_strain_on_(0 0 1)": {"strain_%": [-2.0, -1.0, 0.0, 1.0, 2.0], "stress_GPa": [-6.99, -3.38, 0.0, 3.14, 6.02], "volume_change_per_unit_strain": 1.32, "band_gap_eV": [3.184, 3.058, 2.944, 2.844, 2.76], "rise_of_the_valence_top_beyond_its_mean_slope_meV": [-8, -2, 0, -2, -9], "charge_+1": {"change_in_formation_energy_meV": [-107, -48, 0, 36, 57], "the_same_at_the_conduction_band_meV": [132, 66, 0, -64, -127], "mean_distance_from_Hg_to_its_6_nearest_O_Å": [2.063, 2.071, 2.078, 2.085, 2.091]}, "charge_0": {"change_in_formation_energy_meV": [86, 44, 0, -43, -86], "mean_distance_from_Hg_to_its_6_nearest_O_Å": [2.119, 2.128, 2.137, 2.145, 2.154]}, "charge_-1": {"change_in_formation_energy_meV": [130, 67, 0, -83, -312], "mean_distance_from_Hg_to_its_6_nearest_O_Å": [2.177, 2.185, 2.194, 2.201, 2.204]}, "(+1/0)_above_the_valence_band_eV": [0.776, 0.674, 0.582, 0.502, 0.439], "(0/-1)_above_the_valence_band_eV": [1.65, 1.631, 1.607, 1.567, 1.381]}, "uniaxial_stress_along_[1 0 0]": {"strain_%": [-1.0, 0.0, 1.0], "stress_GPa": [-1.34, 0.0, 1.36], "volume_change_per_unit_strain": 0.27, "band_gap_eV": [2.968, 2.944, 2.923], "charge_+1": {"change_in_formation_energy_meV": [-13, 0, 5], "the_same_at_the_conduction_band_meV": [10, 0, -16], "mean_distance_from_Hg_to_its_6_nearest_O_Å": [2.077, 2.078, 2.08]}, "charge_0": {"change_in_formation_energy_meV": [7, 0, -11], "mean_distance_from_Hg_to_its_6_nearest_O_Å": [2.135, 2.137, 2.139]}, "charge_-1": {"change_in_formation_energy_meV": [16, 0, -16], "mean_distance_from_Hg_to_its_6_nearest_O_Å": [2.192, 2.194, 2.196]}, "(+1/0)_above_the_valence_band_eV": [0.603, 0.582, 0.566], "(0/-1)_above_the_valence_band_eV": [1.616, 1.607, 1.602]}}, "run_times": ["HSE06 relaxation and search for lower states of the perfect supercell, in the DFT code (120 atoms): 27 s on one H200.", "HSE06 relaxation and search for lower states, in the DFT code, 4 runs (120 atoms): 31 to 62 s each on one H100.", "HSE06 relaxations and searches for lower states under strain of the perfect supercell, in the DFT code, 2 runs (120 atoms): 42 to 43 s each on one H200.", "HSE06 relaxations and searches for lower states under strain of the perfect supercell, in the DFT code (120 atoms): 67 s on one H100.", "HSE06 relaxations and searches for lower states under strain, in the DFT code, 3 runs (120 atoms): 140 to 161 s each on one H100.", "DD-r²SCAN relaxation and search for lower states of the perfect supercell, in the DFT code (120 atoms): 31 s on one H200.", "DD-r²SCAN relaxation and search for lower states, in the DFT code, 3 runs (120 atoms): 32 to 46 s each on one H100.", "r²SCAN relaxation and search for lower states of the perfect supercell, in the DFT code (120 atoms): 69 s on 8 vCPUs (AMD EPYC).", "r²SCAN relaxation and search for lower states, in the DFT code, 3 runs (120 atoms): 197 to 394 s each on 8 vCPUs (AMD EPYC 9755)."]}